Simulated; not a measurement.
{"formula": "Ca5NbN5", "space_group": "Pbcm", "property": "band gap", "method": {"name": "HSE06, without phonons or spin–orbit coupling, but for the values that name the coupling", "program": "dft", "known_error": "In our tests on 150 semiconductors to which it gave 1 to 4 eV, HSE06 missed the measured gap by 0.3 eV on average, and was up to about 1 eV too narrow in ionic ones."}, "notes": ["Coordinates of k are in the reciprocal axes of the conventional cell."], "values": {"band_gap_eV": 2.52, "gap_type": "indirect", "valence_top_at": "zone-boundary point k = (0.5, 0, 0)", "conduction_bottom_at": "Γ", "least_direct_gap_eV": 2.59, "least_direct_gap_at": "Γ", "band_gap_with_spin_orbit_eV": 2.52}, "structure": {"cell": {"a": 6.134, "b": 16.93, "c": 6.881}, "sites": [["Ca", "4c", 0.0284, 0.25, 0], ["Ca", "4d", 0.1757, 0.081, 0.25], ["Ca", "4d", 0.4964, 0.2356, 0.25], ["Ca", "8e", 0.3113, 0.58, 0.0057], ["Nb", "4d", 0.2586, 0.4068, 0.25], ["N", "4d", 0.0417, 0.9431, 0.25], ["N", "4d", 0.1521, 0.6761, 0.25], ["N", "4d", 0.4629, 0.4935, 0.25], ["N", "8e", 0.3419, 0.157, 0.5218]], "relaxed_in": "r²SCAN", "starting_structure": "a guess, made by putting other elements into another crystal's structure, and relaxing or resizing it with learned potentials"}, "ground_state": {"method": "r²SCAN", "program": "dft", "energy_above_hull_meV_per_atom": 0, "band_gap_eV": 1.98, "magnetic_order": "none"}, "notes_on_the_results": {"notes": ["Spin–orbit coupling doesn't change the gap in r²SCAN on this structure, and so is taken not to change HSE06's."]}, "run_times": {"this_property": ["HSE06 single point with band energies (44 atoms, 18 k-points, bands at 6 k-points): 46 s on 32 vCPUs (Intel Xeon).", "r²SCAN+SOC single point with band energies (44 atoms, 18 k-points, with a search for the band edges over many further k-points): 54 s on 16 vCPUs (AMD EPYC).", "Together these used 39 vCPU-minutes.", "Of these, the runs added for a study of the band edges with spin–orbit coupling (methods run: r²SCAN+SOC) used 14 vCPU-minutes.", "A calculation may also rest on runs that weren't added for it."]}}